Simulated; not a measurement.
{"series": "The size of an interstitial Co in crystals with a gap, at the charge 0", "what_changes": "the host", "about": "These values are gathered from the members' own records, and the series may have further members that aren't given here. A pair of members is compared in the methods that have both. The methods disagree on it if two put it in opposite orders, each by more than any stated margin, and it's otherwise too close to tell if one is within that margin. Signs are counted likewise. A percentage is null where the mean size is within the margin. Agreement between methods doesn't show that they're right.", "quantities": [{"quantity": "the relaxation volume, in Å³", "methods_and_checks": ["Plane-wave PAW DFT, from supercells' stresses, with each method on its own lattice. Against measurements, and as a share of their mean size, HSE06 missed the volumes of 12 dopants in Si, Ge, GaAs and diamond by 20% on average, the pressure shifts of 16 levels in Si, Ge, GaAs and InP by 19%, and the traceless dipoles of 6 defects in Si and diamond by 26%, with every clear sign right. Most of those levels' shifts are largely the band's own. No other host was checked, and so no oxide or nitride."], "members": [{"member": "SiGe ordered as zinc blende", "HSE06": 5.3, "DD-r²SCAN": 4.8, "r²SCAN": 4.3}, {"member": "silicon", "HSE06": 5.9, "DD-r²SCAN": 5.7, "r²SCAN": 5.6}], "agreement": {"margin": 0.7, "all methods": {"on_each_member's_sign": {"agree": 2, "disagree": 0}, "on_each_pair's_order": {"agree": 0, "disagree": 0, "too_close_to_tell": 1}}, "DD-r²SCAN against HSE06": {"on_each_member's_sign": {"agree": 2, "disagree": 0}, "on_each_pair's_order": {"agree": 0, "disagree": 0, "too_close_to_tell": 1}, "mean_difference": -0.35, "mean_absolute_difference_as_percent_of_the_mean_size": 6.3, "mean_absolute_difference_in_changes_between_members_as_percent_of_their_mean_size": null}, "r²SCAN against HSE06": {"on_each_member's_sign": {"agree": 2, "disagree": 0}, "on_each_pair's_order": {"agree": 0, "disagree": 0, "too_close_to_tell": 1}, "mean_difference": -0.65, "mean_absolute_difference_as_percent_of_the_mean_size": 11.6, "mean_absolute_difference_in_changes_between_members_as_percent_of_their_mean_size": null}}}]}